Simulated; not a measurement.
{"material": "P6₃/mmc WS₂(0001) on R-3m AgInO₂(11-20)", "family": "junctions of semiconductors and insulators", "design": {"substrate": "AgInO2", "film": "WS2", "fit": 1}, "method": "One abrupt interface between two stoichiometric slabs in vacuum, at 0 K, with the film strained to the substrate. Indices are on the axes of each space group's standard setting. Each crystal was relaxed beforehand in r²SCAN+rVV10 in VASP. The learned potential PET-MAD ranked its faces and endings, and with D3 chose the arrangement, and but for magnetic metals and some other magnets set the film's thinning and inner displacements and each slab's far face, which DFT holds as they are. r²SCAN+rVV10 in our DFT code (PAW, 480 eV, dipole correction) relaxed up to 6 Å on each side of the interface, and the same atoms of each slab alone, for up to three pairs of endings. The values are those of the pair with the highest work of separation less the cost of its two cuts, which is the potential's less what the bare slabs gain in DFT. Band edges are those of the unstrained bulk crystals in HSE06, plus any spin–orbit shift from r²SCAN in VASP, lined up by the atoms' potentials in each slab's middle, and followed to the interface along any field there.", "check_against_measurements": {"summary": "The valence offsets were compared with published measurements on 103 pairs, whatever face was measured, and the conduction offsets on 40, many of them derived from measured gaps. They were 0.91 and 0.93 eV off (root mean square). Half of the valence offsets were within 0.38 eV, but 19 missed by over 1 eV, and the worst by 3.9 eV. Sorted afterwards, those with a face that is said to be made neutral by a partly filled plane, or with a warning of a field, did no better than predicting no change, and those with a gap of over 6 eV were about 1.2 eV off. The work and the dipole are unchecked. About a fifth of the library was added after this comparison: most of its magnets, ordered alloys and semimetals, every crystal of over 24 atoms, and those with Pr, Nd or a noble gas.", "properties": {"valence offset": {"bar": "missed, with a mean error in a change of 0.92 eV, against a bar of 0.35 and 1.76 for predicting no change", "least_change_taken_as_resolved": "0.95 eV"}, "conduction offset": {"bar": "missed, with a mean error in a change of 0.70 eV, against a bar of 0.35 and 1.42 for predicting no change", "least_change_taken_as_resolved": "0.95 eV"}}}, "known_limit": "Our DFT code often warns that a k-mesh, which is shifted off Γ, lacks the crystal's symmetry. For 107 bulk crystals with that warning, the HSE06 gaps were within 0.1 eV of VASP's. Its effect on the slabs is untested.", "warnings": ["Nothing tests how far the two crystals would react in time, or whether this interface could be grown. Other faces, endings or oxygen contents can give very different values."], "caution": "Some of these results are doubtful; see the notes after them.", "substrate": {"formula": "AgInO2", "space_group": "R-3m", "lattice_lengths_A": [3.275, 3.275, 18.912], "face": "(11-20)", "cells_in_the_ending": 1, "outer_planes_before_relaxing": "AgInO₂, AgInO₂ at 1.6 Å", "on_the_relaxed_bare_face": "each element's outermost atom lies at a depth of 0.0 Å for O, 0.1 Å for In and 0.2 Å for Ag", "hse06_gap_eV": 1.62, "r2scan_rvv10_gap_without_spin_orbit_coupling_eV": 0.7, "spin_orbit_coupling_included": true, "bare_ionisation_energy_eV": 5.86, "bare_electron_affinity_eV": 4.25}, "film": {"formula": "WS2", "space_group": "P6_3/mmc", "lattice_lengths_A": [3.167, 3.167, 12.419], "face": "(0001)", "cells_in_the_ending": 1, "outer_planes_before_relaxing": "S, W at 1.6 Å", "on_the_relaxed_bare_face": "each element's outermost atom lies at a depth of 0.0 Å for S and 1.5 Å for W", "note": "The lattice lengths are the unstrained crystal's, and the bare levels the strained film's.", "hse06_gap_eV": 1.5, "r2scan_rvv10_gap_without_spin_orbit_coupling_eV": 1.11, "spin_orbit_coupling_included": true, "bare_ionisation_energy_eV": 5.53, "bare_electron_affinity_eV": 4.02}, "fit": "8 cells of WS₂(0001) on 2 of AgInO₂(11-20), with [11-20] along [1-10-1], in 71.5 Å² and 208 atoms; the film is strained by +3.9% and −0.9% in the plane and −0.1% along its normal", "values": {"valence_offset_eV": 0.1, "conduction_offset_eV": -0.02, "work_of_separation_J_per_m2": 0.47, "shortest_distance_across_A": 2.82, "interface_dipole_eV": -0.24, "alignment": "between types I and II, as the two conduction edges are nearly level"}, "standard_errors": {}, "definitions": {"valence_offset_eV": "The film's valence edge less the substrate's.", "conduction_offset_eV": "The film's conduction edge less the substrate's.", "work_of_separation_J_per_m2": "The energy to part the interface into two relaxed slabs, with the film still strained.", "shortest_distance_across_A": "The shortest distance between an atom of the substrate and one of the film.", "interface_dipole_eV": "How far joining raises the film's levels against the substrate's, from where a common vacuum level puts them."}, "search": ["the learned potential PET-MAD, with D3's dispersion, relaxed 32 placings, and has a work of separation of 0.52 J/m² for this one", "AgInO₂ ends, before relaxing and in one cell of its face, in AgInO₂, AgInO₂ at 1.6 Å", "WS₂ ends, before relaxing and in one cell of its face, in S, W at 1.6 Å"], "other_endings": [], "bonding": "shortest distance across 2.82 Å (S–In, the film's atom first); contacts within 1.17 times their covalent radii and 0.7 Å of both atoms' shortest: S–In 1.4 per nm² at 2.82 Å", "structure": {"cell_A": [[1.891, 6.304, 0.0], [-11.347, 0.0, 0.0], [0.0, 0.0, 60.48]], "symbols": "Ag In O O Ag In O O Ag In O O Ag In O O Ag In O O Ag In O O Ag In O O Ag In O O Ag In O O Ag In O O Ag In O O Ag In O O Ag In O O Ag In O O Ag In O O Ag In O O Ag In O O Ag In O O Ag In O O Ag In O O Ag In O O Ag In O O Ag In O O Ag In O O Ag In O O Ag In O O Ag In O O Ag In O O S W S S W S S W S S W S S W S S W S S W S S W S S W S S W S S W S S W S S W S S W S S W S S W S S W S S W S S W S S W S S W S S W S S W S S W S S W S S W S S W S S W S S W S S W S S W S S W S", "substrate_atoms": 112, "positions_from_the_learned_potential_A": [[-0.94, 6.29, 7.71], [-10.4, 3.14, 7.65], [-0.76, 4.2, 7.51], [-3.02, 2.08, 7.52], [-9.45, 6.3, 9.31], [-1.89, 3.15, 9.05], [-3.73, 4.24, 9.19], [-0.05, 2.05, 9.2], [-0.94, 6.3, 10.8], [-10.4, 3.15, 10.8], [-0.94, 4.22, 10.77], [-2.84, 2.08, 10.77], [1.89, 6.3, 12.41], [-1.89, 3.15, 12.41], [-3.78, 4.23, 12.41], [-0.0, 2.07, 12.41], [-0.95, 6.3, 14.05], [0.95, 3.15, 14.05], [-0.95, 4.23, 14.05], [-2.84, 2.07, 14.05], [1.89, 6.3, 15.69], [-1.89, 3.15, 15.69], [-3.78, 4.23, 15.69], [-0.0, 2.07, 15.69], [-0.95, 6.3, 17.32], [0.95, 3.15, 17.32], [-0.95, 4.23, 17.32], [-2.84, 2.07, 17.32], [1.89, 6.3, 18.96], [-1.89, 3.15, 18.96], [-3.78, 4.23, 18.96], [-0.0, 2.07, 18.96], [-0.95, 6.3, 20.6], [0.95, 3.15, 20.6], [-0.95, 4.23, 20.6], [-2.84, 2.07, 20.6], [1.89, 6.3, 22.24], [-1.89, 3.15, 22.24], [-3.78, 4.23, 22.24], [-0.0, 2.07, 22.24], [-0.95, 6.3, 23.87], [0.95, 3.15, 23.87], [-0.95, 4.23, 23.87], [-2.84, 2.07, 23.87], [-11.34, 0.01, 25.51], [-1.89, 3.15, 25.49], [-3.78, 4.21, 25.5], [0.0, 2.09, 25.51], [-2.83, 0.0, 27.02], [0.95, 3.17, 27.21], [-0.92, 4.26, 27.1], [-2.86, 2.05, 27.1], [-3.82, 6.29, 28.55], [-1.9, 3.16, 28.67], [-3.64, 4.21, 28.7], [-0.15, 2.11, 28.71], [-6.62, 6.29, 7.71], [-4.73, 3.14, 7.65], [-6.44, 4.2, 7.51], [-8.69, 2.08, 7.52], [-3.78, 6.3, 9.31], [-7.56, 3.15, 9.05], [-9.41, 4.24, 9.19], [-5.72, 2.05, 9.2], [-6.61, 6.3, 10.8], [-4.73, 3.15, 10.8], [-6.62, 4.22, 10.77], [-8.51, 2.08, 10.77], [-3.78, 6.3, 12.41], [-7.56, 3.15, 12.41], [-9.46, 4.23, 12.41], [-5.67, 2.07, 12.41], [-6.62, 6.3, 14.05], [-4.73, 3.15, 14.05], [-6.62, 4.23, 14.05], [-8.51, 2.07, 14.05], [-3.78, 6.3, 15.69], [-7.56, 3.15, 15.69], [-9.46, 4.23, 15.69], [-5.67, 2.07, 15.69], [-6.62, 6.3, 17.32], [-4.73, 3.15, 17.32], [-6.62, 4.23, 17.32], [-8.51, 2.07, 17.32], [-3.78, 6.3, 18.96], [-7.56, 3.15, 18.96], [-9.46, 4.23, 18.96], [-5.67, 2.07, 18.96], [-6.62, 6.3, 20.6], [-4.73, 3.15, 20.6], [-6.62, 4.23, 20.6], [-8.51, 2.07, 20.6], [-3.78, 6.3, 22.24], [-7.56, 3.15, 22.24], [-9.46, 4.23, 22.24], [-5.67, 2.07, 22.24], [-6.62, 6.3, 23.87], [-4.73, 3.15, 23.87], [-6.62, 4.23, 23.87], [-8.51, 2.07, 23.87], [-3.78, 6.3, 25.51], [-7.57, 3.15, 25.49], [-9.45, 4.23, 25.5], [-5.68, 2.08, 25.5], [-8.49, 0.01, 27.0], [-4.73, 3.14, 27.21], [-6.58, 4.26, 27.09], [-8.55, 2.06, 27.1], [-11.31, 0.04, 28.56], [-7.56, 3.16, 28.67], [-9.26, 4.27, 28.67], [-5.87, 2.05, 28.68], [-9.31, 0.29, 52.97], [-9.69, 2.12, 51.42], [-9.31, 0.29, 49.87], [-9.69, 2.11, 46.81], [-9.31, 0.28, 45.26], [-9.7, 2.11, 43.71], [-9.31, 0.28, 40.61], [-9.69, 2.11, 39.06], [-9.31, 0.28, 37.51], [-8.0, 1.61, 34.49], [-5.73, 6.08, 32.95], [-8.01, 1.62, 31.4], [-0.09, 2.65, 52.97], [-0.47, 4.49, 51.42], [-0.09, 2.65, 49.87], [-0.48, 4.48, 46.81], [-0.1, 2.64, 45.26], [-0.48, 4.48, 43.71], [-0.09, 2.64, 40.61], [-0.47, 4.48, 39.06], [-0.09, 2.64, 37.51], [-10.12, 3.96, 34.52], [-9.76, 2.14, 32.96], [-10.15, 3.96, 31.42], [-8.36, 3.44, 52.97], [-8.74, 5.27, 51.42], [-8.36, 3.44, 49.87], [-8.75, 5.26, 46.81], [-8.37, 3.43, 45.26], [-8.75, 5.26, 43.71], [-8.36, 3.43, 40.61], [-8.74, 5.26, 39.06], [-8.36, 3.43, 37.51], [-7.05, 4.75, 34.49], [-6.66, 2.92, 32.96], [-7.06, 4.74, 31.4], [0.86, 5.8, 52.97], [-1.42, 1.33, 51.42], [0.85, 5.81, 49.87], [-1.42, 1.32, 46.81], [0.85, 5.79, 45.26], [-1.42, 1.32, 43.71], [0.86, 5.79, 40.61], [-1.42, 1.32, 39.06], [0.85, 5.79, 37.51], [-11.07, 0.81, 34.51], [-8.81, 5.27, 32.96], [-11.07, 0.8, 31.42], [-3.16, 1.86, 52.97], [-3.54, 3.7, 51.42], [-3.16, 1.87, 49.87], [-3.55, 3.69, 46.81], [-3.17, 1.85, 45.26], [-3.55, 3.69, 43.71], [-3.16, 1.85, 40.61], [-3.54, 3.69, 39.06], [-3.16, 1.85, 37.51], [-1.86, 3.17, 34.51], [-1.47, 1.33, 32.96], [-1.86, 3.18, 31.45], [-2.22, 5.02, 52.97], [-4.49, 0.55, 51.42], [-2.22, 5.02, 49.87], [-4.49, 0.54, 46.81], [-2.22, 5.01, 45.26], [-4.49, 0.54, 43.71], [-2.22, 5.01, 40.61], [-4.49, 0.54, 39.06], [-2.22, 5.01, 37.51], [-2.8, 0.03, 34.52], [-0.52, 4.5, 32.98], [-2.8, 0.03, 31.41], [-6.23, 1.08, 52.97], [-6.62, 2.91, 51.42], [-6.24, 1.08, 49.87], [-6.62, 2.9, 46.81], [-6.24, 1.07, 45.26], [-6.62, 2.9, 43.71], [-6.24, 1.07, 40.61], [-6.62, 2.9, 39.06], [-6.24, 1.07, 37.51], [-4.93, 2.4, 34.52], [-4.54, 0.56, 32.97], [-4.91, 2.4, 31.42], [-5.29, 4.23, 52.97], [-5.67, 6.06, 51.42], [-5.29, 4.23, 49.87], [-5.68, 6.05, 46.81], [-5.3, 4.22, 45.26], [-5.68, 6.05, 43.71], [-5.29, 4.22, 40.61], [-5.67, 6.05, 39.06], [-5.29, 4.22, 37.51], [-3.99, 5.55, 34.51], [-3.61, 3.72, 32.97], [-3.97, 5.55, 31.42]], "relaxed_positions_A": [[-0.94, 6.29, 7.71], [-10.4, 3.14, 7.65], [-0.76, 4.2, 7.51], [-3.02, 2.08, 7.52], [-9.45, 6.3, 9.31], [-1.89, 3.15, 9.05], [-3.73, 4.24, 9.19], [-0.05, 2.05, 9.2], [-0.94, 6.3, 10.8], [-10.4, 3.15, 10.8], [-0.94, 4.22, 10.77], [-2.84, 2.08, 10.77], [1.89, 6.3, 12.41], [-1.89, 3.15, 12.41], [-3.78, 4.23, 12.41], [0.0, 2.07, 12.41], [-0.95, 6.3, 14.05], [0.95, 3.15, 14.05], [-0.95, 4.23, 14.05], [-2.84, 2.07, 14.05], [1.89, 6.3, 15.69], [-1.89, 3.15, 15.69], [-3.78, 4.23, 15.69], [0.0, 2.07, 15.69], [-0.95, 6.3, 17.32], [0.95, 3.15, 17.32], [-0.95, 4.23, 17.32], [-2.84, 2.07, 17.32], [1.89, 6.3, 18.96], [-1.89, 3.15, 18.96], [-3.78, 4.23, 18.96], [0.0, 2.07, 18.96], [-0.95, 6.3, 20.6], [0.95, 3.15, 20.6], [-0.95, 4.23, 20.6], [-2.84, 2.07, 20.6], [1.89, 6.3, 22.24], [-1.89, 3.15, 22.24], [-3.78, 4.23, 22.24], [0.0, 2.07, 22.24], [-0.95, 6.3, 23.87], [0.95, 3.15, 23.87], [-0.95, 4.23, 23.87], [-2.84, 2.07, 23.87], [-11.34, 0.0, 25.49], [-1.89, 3.15, 25.48], [-3.78, 4.22, 25.51], [0.0, 2.09, 25.52], [-2.83, 0.0, 27.01], [0.95, 3.17, 27.21], [-0.92, 4.26, 27.1], [-2.86, 2.05, 27.1], [-3.81, 6.29, 28.53], [-1.89, 3.16, 28.65], [-3.64, 4.21, 28.73], [-0.14, 2.12, 28.76], [-6.62, 6.29, 7.71], [-4.73, 3.14, 7.65], [-6.44, 4.2, 7.51], [-8.69, 2.08, 7.52], [-3.78, 6.3, 9.31], [-7.56, 3.15, 9.05], [-9.41, 4.24, 9.19], [-5.72, 2.05, 9.2], [-6.61, 6.3, 10.8], [-4.73, 3.15, 10.8], [-6.62, 4.22, 10.77], [-8.51, 2.08, 10.77], [-3.78, 6.3, 12.41], [-7.56, 3.15, 12.41], [-9.46, 4.23, 12.41], [-5.67, 2.07, 12.41], [-6.62, 6.3, 14.05], [-4.73, 3.15, 14.05], [-6.62, 4.23, 14.05], [-8.51, 2.07, 14.05], [-3.78, 6.3, 15.69], [-7.56, 3.15, 15.69], [-9.46, 4.23, 15.69], [-5.67, 2.07, 15.69], [-6.62, 6.3, 17.32], [-4.73, 3.15, 17.32], [-6.62, 4.23, 17.32], [-8.51, 2.07, 17.32], [-3.78, 6.3, 18.96], [-7.56, 3.15, 18.96], [-9.46, 4.23, 18.96], [-5.67, 2.07, 18.96], [-6.62, 6.3, 20.6], [-4.73, 3.15, 20.6], [-6.62, 4.23, 20.6], [-8.51, 2.07, 20.6], [-3.78, 6.3, 22.24], [-7.56, 3.15, 22.24], [-9.46, 4.23, 22.24], [-5.67, 2.07, 22.24], [-6.62, 6.3, 23.87], [-4.73, 3.15, 23.87], [-6.62, 4.23, 23.87], [-8.51, 2.07, 23.87], [-3.78, 6.3, 25.49], [-7.56, 3.15, 25.49], [-9.46, 4.23, 25.51], [-5.67, 2.08, 25.51], [-8.51, 0.0, 27.01], [-4.73, 3.15, 27.21], [-6.58, 4.25, 27.1], [-8.55, 2.06, 27.1], [-11.32, 0.03, 28.54], [-7.56, 3.16, 28.65], [-9.26, 4.26, 28.71], [-5.86, 2.07, 28.72], [-9.25, 0.27, 53.15], [-9.63, 2.1, 51.6], [-9.25, 0.27, 50.05], [-9.64, 2.09, 46.98], [-9.26, 0.26, 45.44], [-9.64, 2.09, 43.89], [-9.25, 0.26, 40.78], [-9.63, 2.09, 39.23], [-9.25, 0.26, 37.68], [-8.0, 1.61, 34.5], [-5.73, 6.08, 32.96], [-8.01, 1.62, 31.41], [-0.03, 2.63, 53.15], [-0.42, 4.47, 51.6], [-0.03, 2.63, 50.05], [-0.42, 4.46, 46.98], [-0.04, 2.62, 45.44], [-0.42, 4.46, 43.89], [-0.03, 2.62, 40.78], [-0.41, 4.46, 39.23], [-0.03, 2.62, 37.68], [-10.13, 3.96, 34.53], [-9.76, 2.14, 32.97], [-10.15, 3.97, 31.43], [-8.3, 3.42, 53.15], [-8.69, 5.25, 51.6], [-8.31, 3.42, 50.05], [-8.69, 5.24, 46.98], [-8.31, 3.41, 45.44], [-8.69, 5.24, 43.89], [-8.31, 3.41, 40.78], [-8.69, 5.24, 39.23], [-8.31, 3.41, 37.68], [-7.05, 4.76, 34.5], [-6.67, 2.92, 32.97], [-7.06, 4.75, 31.41], [0.91, 5.78, 53.15], [-1.36, 1.31, 51.6], [0.91, 5.79, 50.05], [-1.36, 1.3, 46.98], [0.91, 5.77, 45.44], [-1.37, 1.3, 43.89], [0.91, 5.77, 40.78], [-1.36, 1.3, 39.23], [0.91, 5.77, 37.68], [-11.07, 0.81, 34.53], [-8.82, 5.28, 32.97], [-11.08, 0.8, 31.43], [-3.1, 1.84, 53.15], [-3.49, 3.68, 51.6], [-3.11, 1.85, 50.05], [-3.49, 3.67, 46.98], [-3.11, 1.83, 45.44], [-3.49, 3.67, 43.89], [-3.11, 1.83, 40.78], [-3.49, 3.67, 39.23], [-3.11, 1.83, 37.68], [-1.86, 3.18, 34.53], [-1.47, 1.33, 32.98], [-1.87, 3.18, 31.47], [-2.16, 5.0, 53.15], [-4.43, 0.53, 51.6], [-2.16, 5.0, 50.05], [-4.44, 0.52, 46.98], [-2.17, 4.99, 45.44], [-4.44, 0.52, 43.89], [-2.16, 4.99, 40.78], [-4.43, 0.52, 39.23], [-2.16, 4.99, 37.68], [-2.8, 0.03, 34.53], [-0.53, 4.5, 32.99], [-2.81, 0.03, 31.43], [-6.18, 1.06, 53.15], [-6.56, 2.89, 51.6], [-6.18, 1.06, 50.05], [-6.57, 2.88, 46.98], [-6.18, 1.05, 45.44], [-6.57, 2.88, 43.89], [-6.18, 1.05, 40.78], [-6.56, 2.88, 39.23], [-6.18, 1.05, 37.68], [-4.94, 2.4, 34.54], [-4.56, 0.57, 32.99], [-4.91, 2.4, 31.43], [-5.23, 4.21, 53.15], [-5.62, 6.04, 51.6], [-5.23, 4.21, 50.05], [-5.62, 6.03, 46.98], [-5.24, 4.2, 45.44], [-5.62, 6.03, 43.89], [-5.23, 4.2, 40.78], [-5.62, 6.03, 39.23], [-5.24, 4.2, 37.68], [-4.0, 5.56, 34.53], [-3.62, 3.72, 33.0], [-3.98, 5.55, 31.44]], "largest_force_eV_per_A": 0.023}, "notes_on_the_results": {"warnings": ["The joined cell has rearranged, moving an atom of S in WS₂ by 1.7 Å, and another search could end elsewhere.", "Alone, the slab of WS₂ has rearranged, moving an atom of S by 1.8 Å, much as in the joined cell. Its bare levels are that slab's, and the work is measured against it."]}, "run_times": ["structure search with the learned potential PET-MAD and D3 (208 atoms): 455 s on 16 vCPUs (AMD EPYC).", "r²SCAN+rVV10 potentials and edges of a bulk crystal in our DFT code, 2 runs (4 to 6 atoms): 7 s each on 16 vCPUs (AMD EPYC, Intel Xeon).", "HSE06 band edges of a bulk crystal in our DFT code, 2 runs (4 to 6 atoms): 6 to 10 s each on 16 vCPUs (AMD EPYC).", "r²SCAN+rVV10 relaxation of a slab in our DFT code, 3 runs (96 to 208 atoms): 95 to 1,083 s each on 16 vCPUs (AMD EPYC, Intel Xeon).", "r²SCAN+rVV10 single point of a slab in our DFT code, 3 runs (96 to 208 atoms): 43 to 274 s each on 16 vCPUs (AMD EPYC)."]}